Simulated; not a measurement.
{"series": "The slip by 1/6[1 1 -2] on (1 1 1), in the glide set in diamond-cubic crystals", "what_changes": "the crystal", "about": "These values are gathered from the members' own records, and the series may have further members that aren't given here. A pair of members is compared in the methods that have both. The methods disagree on it if two put it in opposite orders, each by more than any stated margin, and it's otherwise too close to tell if one is within that margin. Signs are counted likewise. A percentage is null where the mean size is within the margin. Agreement between methods doesn't show that they're right.", "quantities": [{"quantity": "the highest energy on the straight path, in mJ/m²", "methods_and_checks": ["r²SCAN relaxed a member in the DFT code, with plane waves and PAW, and any other functional is a single point on that structure, scaled to its own volume but for HSE06 and TASK. The energy of slip hasn't been checked against measurements."], "members": [{"member": "C", "r2SCAN": 5859.0, "HSE06": 6284.0, "PBEsol": 5606.0, "LDA": 5782.0}, {"member": "Si", "r2SCAN": 1912.0, "HSE06": 1994.0, "PBEsol": 1751.0, "LDA": 1776.0}, {"member": "Ge", "r2SCAN": 1664.0, "HSE06": 1736.0, "PBEsol": 1484.0, "LDA": 1545.0}], "agreement": {"margin": 5.0, "all methods": {"on_each_member's_sign": {"agree": 3, "disagree": 0}, "on_each_pair's_order": {"agree": 3, "disagree": 0}}, "HSE06 against r2SCAN": {"on_each_member's_sign": {"agree": 3, "disagree": 0}, "on_each_pair's_order": {"agree": 3, "disagree": 0}, "mean_difference": 193.0, "mean_absolute_difference_as_percent_of_the_mean_size": 6.1, "mean_absolute_difference_in_changes_between_members_as_percent_of_their_mean_size": 8.4}, "PBEsol against r2SCAN": {"on_each_member's_sign": {"agree": 3, "disagree": 0}, "on_each_pair's_order": {"agree": 3, "disagree": 0}, "mean_difference": -198.0, "mean_absolute_difference_as_percent_of_the_mean_size": 6.3, "mean_absolute_difference_in_changes_between_members_as_percent_of_their_mean_size": 2.2}, "LDA against r2SCAN": {"on_each_member's_sign": {"agree": 3, "disagree": 0}, "on_each_pair's_order": {"agree": 3, "disagree": 0}, "mean_difference": -111.0, "mean_absolute_difference_as_percent_of_the_mean_size": 3.5, "mean_absolute_difference_in_changes_between_members_as_percent_of_their_mean_size": 1.4}}}]}